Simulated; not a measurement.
{"formula": "GeTaF7", "space_group": "P2_1", "property": "Bader charges", "method": {"name": "r²SCAN+rVV10, with Bader's analysis of the density", "program": "our DFT code", "known_error": "In our tests on over 100 crystals, our DFT code's and VASP's mean charges of an element differed by 0.01 e in the median, and by about 0.3 e at most, in perchlorates, where our DFT code's match a calculation with all the electrons."}, "notes": ["Sites are numbered by element in the order of the structure's list, and are given only where an element's atoms differ by 0.05 e or more.", "A Bader charge is not an oxidation state: in a salt it's usually smaller, and in an alloy it also counts how the atoms share the space.", "Our own script averages the atoms' charges, and gives any maximum of the density on a bond between two like atoms of a non-metal or metalloid to those atoms.", "The values leave out spin–orbit coupling.", "The remaining notes are on the crystal's structure and ground state.", "The gap of a halide in r²SCAN+rVV10 is typically 25 to 35% too narrow, by our tests."], "values": {"mean_charges_e": {"Ge": 1.62, "Ta": 3.27, "F": -0.7}, "charges_of_unlike_sites_e": {"F1": -0.66, "F2": -0.71, "F3": -0.74, "F4": -0.67, "F5": -0.64, "F6": -0.74, "F7": -0.74}, "mean_basin_volumes_Å3": {"Ge": 16.1, "Ta": 8.7, "F": 13.2}}, "structure": {"cell": {"a": 4.871, "b": 7.359, "c": 6.556, "beta": 93.13}, "sites": [["Ge", "2a", 0.0981, 0, 0.1735], ["Ta", "2a", 0.4568, 0.4606, 0.2991], ["F", "2a", 0.1553, 0.4478, 0.4634], ["F", "2a", 0.1969, 0.6088, 0.137], ["F", "2a", 0.2188, 0.2554, 0.1529], ["F", "2a", 0.306, 0.7593, 0.6815], ["F", "2a", 0.3282, 0.1691, 0.6996], ["F", "2a", 0.3783, 0.9759, 0.403], ["F", "2a", 0.3959, 0.9479, -0.0052]], "relaxed_in": "r²SCAN+rVV10", "starting_structure": "a guess, made by putting other elements into another crystal's structure, and relaxing or resizing it with learned potentials"}, "ground_state": {"method": "r²SCAN+rVV10", "program": "our DFT code", "energy_above_hull_meV_per_atom": 0, "magnetic_order": "none"}, "run_times": {"this_property": ["Our DFT code, r²SCAN+rVV10 single point with Bader charges (18 atoms, 180 k-points): 14 s on 16 vCPUs (AMD EPYC)."]}}